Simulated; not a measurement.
{"series": "Thermal ALD on W(110) with H2O", "what_changes": "the metal's precursor", "about": "These values are gathered from the members' own records, and the series may have further members that aren't given here. A pair of members is compared in the methods that have both. The methods disagree on it if two put it in opposite orders, each by more than any stated margin, and it's otherwise too close to tell if one is within that margin. Signs are counted likewise. A percentage is null where the mean size is within the margin. Agreement between methods doesn't show that they're right.", "quantities": [{"quantity": "the lowest temperature at which the film grows, limited or not, in K", "methods_and_checks": ["Our own mean-field simulations of thermal ALD on one face of the film, every 25 °C from 50 to 650 °C, with rate constants from plane-wave DFT: rev-vdW-DF2's structures and vibrations, and each functional's single points. Doses are 10 Pa of the precursor for 2 s and 100 Pa of each co-reactant for 10 s. optB88-vdW is close kin to rev-vdW-DF2, and RPBE has no dispersion, which can give a molecule a false barrier to landing. The model has only the film's own surface and buries free carbon only where a quantity says so, so it can miss the decomposition that ends a real window. It assumes that by-products never return, so that an uphill cycle can run, that a dose of Si or B limits itself, and that just one layer of a compound film can react in a cycle, and mixes freely. It also assumes that H and a co-reactant's own species don't crowd the precursor's, though in DFT's layers they do. Many windows rest on that, so a note gives rev-vdW-DF2's value with shared crowding where it differs. Each cycle has its own list of steps, whose choice can change a carbon-bearing precursor's growth hundreds of times, and decide whether there is any. A full layer can jam, since a step's products need their whole size in it, which can give a false lack of growth. Growth can be very sensitive to those sizes: making one residue 7% smaller cut one cycle's a hundredfold, and giving fragments that differ only in H their own sizes, in place of one, moved some onsets by over 200 K, in several functionals alike. Growth counts as the film's where it's near its composition, the precursor doesn't go on depositing with its residues, and no one foreign solid stays favoured, with over one atom a nm² of its foreign elements on the face, through all the doses (in unlimited growth, the precursor's) of the last cycle, or of most of the last ones where they swing. One usually is after some dose, so a real film may be impure. Growth doesn't count as self-limited where a longer dose of the precursor, or of a co-reactant with Al or Zn, was found to raise the deposit steeply, to several layers. All four functionals put every checked deposition from a halide, a carbonyl or RuO4 too far uphill, by about half of its enthalpy's mean size, so a lack of growth, or etching, may be false even where they agree. This model missed our pass mark against published processes (70% of each outcome right, and temperatures within 50 K, better than guessing their median and 75% in order). So did an earlier version, whose cases guided its changes. It ran at its own doses, on flat faces, and is fitted to no case, but wasn't built blind to any. Growth counted, self-limited or not, at any temperature that the paper tried, unless one foreign solid stayed favoured. The figures are rev-vdW-DF2's. Its new cases are too few for a pass. Of 6 processes that grew the metal, it grew it in 3, but all of those are just old cases with one more dose. In 6 that grew an oxide or a nitride, it grew no metal, but nothing else either. For 7 precursors, its temperatures of decomposition were a mean 219 K from the published ones (42% of the absolute temperature; +162 K with its sign), or 120 K (23%; +40 K) if their carbon can become graphite, against 85 K for guessing their median. Many of the published ones are only upper bounds, and one is disputed. On the old cases, which are no test of the changes, it grew the metal in 19 of the 24 that did (RPBE in 4, and rev-vdW-DF2 in 2 if every adsorbate crowds every other), and wrongly in 3 of the 11 that didn't. It was off by 78 K (16%; +58 K) in 18 lowest reported temperatures of growth, against 47 K for guessing, and by 267 K (50%; +255 K) in 8 of decomposition, or 126 K (24%; +37 K) with graphite, against 86 K. Temperatures outside 50 to 650 °C count as those ends, and without graphite 9 of the 15 precursors didn't decompose below 650 °C. Most of the processes that grew the metal burn the ligands of Ru, Rh or Ir, and none confirms the model's growth from a chloride, or of a silicide or an aluminide. The model also missed our pass mark on published processes for Co, Cu, Ni, Pt, W and four nitrides, with no silicide or aluminide among them. They were listed beforehand, but the model was then changed after runs on closely related cycles, and a few weren't calculated. In rev-vdW-DF2 it grew the metal in 13 of 15 that did (7 if every adsorbate crowds every other, and 4 in RPBE), though two of those were only a Cu precursor's own decomposition. The count stayed at 13 until more of nitrogen's steps were added, which made it 14, but that came after these results had been seen, so the gain is no test. It grew the metal in just 2 of 12 more that had been set aside as poorer tests. It grew a conducting nitride in 2 of 10 that did, and only from 450 °C. Of 28 that gave an oxide, another nitride or nothing, it wrongly grew the conductor in 11 (4 with that crowding), and nothing in 14. With O₂ or O₃ as the only co-reactant, all 12 processes of Co, Cu, Ni and W really gave oxides, but it gave the metal in 7. It was off by a mean 122 K (23% of the absolute temperature; +89 K with its sign) in 11 lowest reported temperatures of growth, most of all on the nitrides, against 79 K for guessing their median. In 11 temperatures of decomposition, many only bounds and none on Cu or Ni, it was off by 264 K (51%; +264 K), or 135 K (26%; +84 K) with graphite, against 66 K. Those figures count as 650 °C the 2 that didn't grow below that, and the 7 that didn't decompose (1 with graphite)."], "members": [{"member": "W((CH3)3CN)2(N(CH3)2)2", "note": "None up to 923 K in RPBE. With shared crowding, none. At 475 °C rev-vdW-DF2 favours solid WC after W((CH3)3CN)2(N(CH3)2)2, by 0.25 eV an atom; and W17O47 after H2O, by 0.69 eV an atom. The model keeps such atoms on top, for another dose to remove, so a real film may be less pure, or that solid. The precursor's carbon has no sink in the model's main runs, so any that stays shuts the face, and limits the growth by assumption. A lack of deposition by the precursor alone, or a window's upper end, is therefore no sign that it's stable. In the other limit, if its carbon can also become graphite with no barrier, which may be too easy, the precursor alone first goes on depositing at 450 °C in rev-vdW-DF2. Only bare C atoms and chains become graphite, so any other fragments can jam the face, and delay that by over 100 K. Near or below the simulated amounts of O*, DFT's layers rebuild the face or react, so their saturation is unsure, and a real face may go on reacting.", "rev-vdW-DF2": 748.0, "r²SCAN+rVV10": 798.0, "optB88-vdW": 748.0}, {"member": "W(C6H6)2", "note": "With shared crowding, none. The cycles already deposit from 648 K in rev-vdW-DF2 (solid WC), 723 K in r²SCAN+rVV10 (solid WC) and 648 K in optB88-vdW (solid WC), and only the favouring of that solid keeps this from counting. How much of it would form wasn't calculated. The precursor's carbon has no sink in the model's main runs, so any that stays shuts the face, and limits the growth by assumption. A lack of deposition by the precursor alone, or a window's upper end, is therefore no sign that it's stable. In the other limit, if its carbon can also become graphite with no barrier, which may be too easy, the precursor alone first goes on depositing at 200 °C in rev-vdW-DF2. Only bare C atoms and chains become graphite, so any other fragments can jam the face, and delay that by over 100 K. Near or below the simulated amounts of O*, DFT's layers rebuild the face or react, so their saturation is unsure, and a real face may go on reacting.", "rev-vdW-DF2": 723.0, "r²SCAN+rVV10": 773.0, "optB88-vdW": 698.0, "RPBE": 923.0}, {"member": "W(CH3)6", "note": "None up to 923 K in RPBE. With shared crowding, none. The cycles already deposit from 648 K in rev-vdW-DF2 (solid WC), 723 K in r²SCAN+rVV10 (solid WC) and 648 K in optB88-vdW (solid WC), and only the favouring of that solid keeps this from counting. How much of it would form wasn't calculated. The precursor's carbon has no sink in the model's main runs, so any that stays shuts the face, and limits the growth by assumption. A lack of deposition by the precursor alone, or a window's upper end, is therefore no sign that it's stable. In the other limit, if its carbon can also become graphite with no barrier, which may be too easy, the precursor alone first goes on depositing at 100 °C in rev-vdW-DF2. Only bare C atoms and chains become graphite, so any other fragments can jam the face, and delay that by over 100 K. Near or below the simulated amounts of O*, DFT's layers rebuild the face or react, so their saturation is unsure, and a real face may go on reacting.", "rev-vdW-DF2": 723.0, "r²SCAN+rVV10": 773.0, "optB88-vdW": 698.0}, {"member": "W(CO)6", "note": "None up to 923 K in RPBE. With shared crowding, none. The cycles already deposit from 623 K in rev-vdW-DF2 (solid W17O47), 673 K in r²SCAN+rVV10 (solid W17O47) and 623 K in optB88-vdW (solid W17O47), and only the favouring of that solid keeps this from counting. How much of it would form wasn't calculated. The precursor's carbon has no sink in the model's main runs, so any that stays shuts the face, and limits the growth by assumption. A lack of deposition by the precursor alone, or a window's upper end, is therefore no sign that it's stable. In the other limit, if its carbon can also become graphite with no barrier, which may be too easy, the precursor alone still stops up to 650 °C in rev-vdW-DF2. Other residues, or fragments that don't reach bare C, can still shut the face, so that is no sign of stability either. Near or below the simulated amounts of O*, DFT's layers rebuild the face or react, so their saturation is unsure, and a real face may go on reacting.", "rev-vdW-DF2": 773.0, "r²SCAN+rVV10": 823.0, "optB88-vdW": 823.0}, {"member": "WBr5", "note": "None up to 923 K in rev-vdW-DF2, r²SCAN+rVV10, optB88-vdW and RPBE. WBr4 (which is assumed to be as volatile as WCl4) leaves as fast as its vapour pressure in the model allows at 150 °C in rev-vdW-DF2; 200 °C in optB88-vdW. That rate is an upper bound, and the pressure can be several powers of ten off, so any etching, onset or end of growth there is unsure. Near or below the simulated amounts of O*, DFT's layers rebuild the face or react, so their saturation is unsure, and a real face may go on reacting."}, {"member": "WCl5", "note": "None up to 923 K in rev-vdW-DF2, r²SCAN+rVV10, optB88-vdW and RPBE. WCl4 leaves as fast as its vapour pressure in the model allows at 125 °C in rev-vdW-DF2; 75 °C in r²SCAN+rVV10; 150 °C in optB88-vdW. That rate is an upper bound, and the pressure can be several powers of ten off, so any etching, onset or end of growth there is unsure. Up to 400 °C the film is etched as WO2Cl2 in only some functionals (350 to 400 °C in RPBE), so that may be their error. Near or below the simulated amounts of O*, DFT's layers rebuild the face or react, so their saturation is unsure, and a real face may go on reacting."}, {"member": "WCl6", "note": "None up to 923 K in rev-vdW-DF2, r²SCAN+rVV10, optB88-vdW and RPBE. WCl5 leaves as fast as its vapour pressure in the model allows at 50 °C in optB88-vdW. That rate is an upper bound, and the pressure can be several powers of ten off, so any etching, onset or end of growth there is unsure. At 400 °C in RPBE the cycles don't settle, but swing, and their mean is given. Such swings need the model's uniform layer, and may not be real. Up to 400 °C the film is etched as WO2Cl2 in only some functionals (350 to 400 °C in RPBE), so that may be their error. Near or below the simulated amounts of O*, DFT's layers rebuild the face or react, so their saturation is unsure, and a real face may go on reacting."}, {"member": "WF6", "note": "None up to 923 K in rev-vdW-DF2, r²SCAN+rVV10, optB88-vdW and RPBE. Near or below the simulated amounts of O*, DFT's layers rebuild the face or react, so their saturation is unsure, and a real face may go on reacting."}, {"member": "WH2Cp2", "note": "With shared crowding, none. The cycles already deposit from 673 K in rev-vdW-DF2 (solid WC), 723 K in r²SCAN+rVV10 (solid WC), 673 K in optB88-vdW (solid WC) and 723 K in RPBE (solid WC), and only the favouring of that solid keeps this from counting. How much of it would form wasn't calculated. As the precursor lands, a ligand already lets go of much of its hold on the metal, so its binding includes that, and its first barriers aren't those of the whole molecule. Whether a search finds such a form is partly chance, and can make similar precursors' binding differ by over 2 eV. The precursor's carbon has no sink in the model's main runs, so any that stays shuts the face, and limits the growth by assumption. A lack of deposition by the precursor alone, or a window's upper end, is therefore no sign that it's stable. In the other limit, if its carbon can also become graphite with no barrier, which may be too easy, the precursor alone first goes on depositing at 150 °C in rev-vdW-DF2. Only bare C atoms and chains become graphite, so any other fragments can jam the face, and delay that by over 100 K. At 350 to 400 °C in optB88-vdW the cycles don't settle, but swing, and their mean is given. Such swings need the model's uniform layer, and may not be real. Near or below the simulated amounts of O*, DFT's layers rebuild the face or react, so their saturation is unsure, and a real face may go on reacting.", "rev-vdW-DF2": 723.0, "r²SCAN+rVV10": 773.0, "optB88-vdW": 723.0, "RPBE": 798.0}, {"member": "WO2Cl2", "note": "None up to 923 K in rev-vdW-DF2, r²SCAN+rVV10, optB88-vdW and RPBE. In rev-vdW-DF2 WO2Cl2's dose is over 10,000 times its vapour pressure at 50 °C, so it would probably just condense there. The model doesn't let it, so any growth there may be false. Near or below the simulated amounts of O*, DFT's layers rebuild the face or react, so their saturation is unsure, and a real face may go on reacting."}, {"member": "WOCl4", "note": "None up to 923 K in rev-vdW-DF2, r²SCAN+rVV10, optB88-vdW and RPBE. WCl4 leaves as fast as its vapour pressure in the model allows at 75 °C in r²SCAN+rVV10. That rate is an upper bound, and the pressure can be several powers of ten off, so any etching, onset or end of growth there is unsure. Up to 400 °C the film is etched as WO2Cl2 in only some functionals (350 to 375 °C in RPBE), so that may be their error. Near or below the simulated amounts of O*, DFT's layers rebuild the face or react, so their saturation is unsure, and a real face may go on reacting."}, {"member": "WOF4", "note": "None up to 923 K in rev-vdW-DF2, r²SCAN+rVV10, optB88-vdW and RPBE. WO2F2 leaves as fast as its vapour pressure in the model allows at 200 to 250 °C in r²SCAN+rVV10; 175 to 200 °C in optB88-vdW. That rate is an upper bound, and the pressure can be several powers of ten off, so any etching, onset or end of growth there is unsure. Near or below the simulated amounts of O*, DFT's layers rebuild the face or react, so their saturation is unsure, and a real face may go on reacting."}], "agreement": {"margin": 25.0, "all methods but RPBE": {"on_each_member's_sign": {"agree": 5, "disagree": 0}, "on_each_pair's_order": {"agree": 3, "disagree": 0, "too_close_to_tell": 7}}, "all methods": {"on_each_member's_sign": {"agree": 5, "disagree": 0}, "on_each_pair's_order": {"agree": 3, "disagree": 0, "too_close_to_tell": 7}}, "r²SCAN+rVV10 against rev-vdW-DF2": {"on_each_member's_sign": {"agree": 5, "disagree": 0}, "on_each_pair's_order": {"agree": 3, "disagree": 0, "too_close_to_tell": 7}, "mean_difference": 50.0, "mean_absolute_difference_as_percent_of_the_mean_size": 6.8, "mean_absolute_difference_in_changes_between_members_as_percent_of_their_mean_size": null}, "optB88-vdW against rev-vdW-DF2": {"on_each_member's_sign": {"agree": 5, "disagree": 0}, "on_each_pair's_order": {"agree": 3, "disagree": 0, "too_close_to_tell": 7}, "mean_difference": 0.0, "mean_absolute_difference_as_percent_of_the_mean_size": 2.7, "mean_absolute_difference_in_changes_between_members_as_percent_of_their_mean_size": null}, "RPBE against rev-vdW-DF2": {"on_each_member's_sign": {"agree": 2, "disagree": 0}, "on_each_pair's_order": {"agree": 0, "disagree": 0, "too_close_to_tell": 1}, "mean_difference": 138.0, "mean_absolute_difference_as_percent_of_the_mean_size": 19.0, "mean_absolute_difference_in_changes_between_members_as_percent_of_their_mean_size": null}}}, {"quantity": "the lowest temperature at which one dose of the precursor by itself leaves a C atom a nm² in broken ligands, in K", "methods_and_checks": ["Our own mean-field simulations of thermal ALD on one face of the film, every 25 °C from 50 to 650 °C, with rate constants from plane-wave DFT: rev-vdW-DF2's structures and vibrations, and each functional's single points. Doses are 10 Pa of the precursor for 2 s and 100 Pa of each co-reactant for 10 s. optB88-vdW is close kin to rev-vdW-DF2, and RPBE has no dispersion, which can give a molecule a false barrier to landing. The model has only the film's own surface and buries free carbon only where a quantity says so, so it can miss the decomposition that ends a real window. It assumes that by-products never return, so that an uphill cycle can run, that a dose of Si or B limits itself, and that just one layer of a compound film can react in a cycle, and mixes freely. It also assumes that H and a co-reactant's own species don't crowd the precursor's, though in DFT's layers they do. Many windows rest on that, so a note gives rev-vdW-DF2's value with shared crowding where it differs. Each cycle has its own list of steps, whose choice can change a carbon-bearing precursor's growth hundreds of times, and decide whether there is any. A full layer can jam, since a step's products need their whole size in it, which can give a false lack of growth. Growth can be very sensitive to those sizes: making one residue 7% smaller cut one cycle's a hundredfold, and giving fragments that differ only in H their own sizes, in place of one, moved some onsets by over 200 K, in several functionals alike. Growth counts as the film's where it's near its composition, the precursor doesn't go on depositing with its residues, and no one foreign solid stays favoured, with over one atom a nm² of its foreign elements on the face, through all the doses (in unlimited growth, the precursor's) of the last cycle, or of most of the last ones where they swing. One usually is after some dose, so a real film may be impure. Growth doesn't count as self-limited where a longer dose of the precursor, or of a co-reactant with Al or Zn, was found to raise the deposit steeply, to several layers. All four functionals put every checked deposition from a halide, a carbonyl or RuO4 too far uphill, by about half of its enthalpy's mean size, so a lack of growth, or etching, may be false even where they agree. This model missed our pass mark against published processes (70% of each outcome right, and temperatures within 50 K, better than guessing their median and 75% in order). So did an earlier version, whose cases guided its changes. It ran at its own doses, on flat faces, and is fitted to no case, but wasn't built blind to any. Growth counted, self-limited or not, at any temperature that the paper tried, unless one foreign solid stayed favoured. The figures are rev-vdW-DF2's. Its new cases are too few for a pass. Of 6 processes that grew the metal, it grew it in 3, but all of those are just old cases with one more dose. In 6 that grew an oxide or a nitride, it grew no metal, but nothing else either. For 7 precursors, its temperatures of decomposition were a mean 219 K from the published ones (42% of the absolute temperature; +162 K with its sign), or 120 K (23%; +40 K) if their carbon can become graphite, against 85 K for guessing their median. Many of the published ones are only upper bounds, and one is disputed. On the old cases, which are no test of the changes, it grew the metal in 19 of the 24 that did (RPBE in 4, and rev-vdW-DF2 in 2 if every adsorbate crowds every other), and wrongly in 3 of the 11 that didn't. It was off by 78 K (16%; +58 K) in 18 lowest reported temperatures of growth, against 47 K for guessing, and by 267 K (50%; +255 K) in 8 of decomposition, or 126 K (24%; +37 K) with graphite, against 86 K. Temperatures outside 50 to 650 °C count as those ends, and without graphite 9 of the 15 precursors didn't decompose below 650 °C. Most of the processes that grew the metal burn the ligands of Ru, Rh or Ir, and none confirms the model's growth from a chloride, or of a silicide or an aluminide. The model also missed our pass mark on published processes for Co, Cu, Ni, Pt, W and four nitrides, with no silicide or aluminide among them. They were listed beforehand, but the model was then changed after runs on closely related cycles, and a few weren't calculated. In rev-vdW-DF2 it grew the metal in 13 of 15 that did (7 if every adsorbate crowds every other, and 4 in RPBE), though two of those were only a Cu precursor's own decomposition. The count stayed at 13 until more of nitrogen's steps were added, which made it 14, but that came after these results had been seen, so the gain is no test. It grew the metal in just 2 of 12 more that had been set aside as poorer tests. It grew a conducting nitride in 2 of 10 that did, and only from 450 °C. Of 28 that gave an oxide, another nitride or nothing, it wrongly grew the conductor in 11 (4 with that crowding), and nothing in 14. With O₂ or O₃ as the only co-reactant, all 12 processes of Co, Cu, Ni and W really gave oxides, but it gave the metal in 7. It was off by a mean 122 K (23% of the absolute temperature; +89 K with its sign) in 11 lowest reported temperatures of growth, most of all on the nitrides, against 79 K for guessing their median. In 11 temperatures of decomposition, many only bounds and none on Cu or Ni, it was off by 264 K (51%; +264 K), or 135 K (26%; +84 K) with graphite, against 66 K. Those figures count as 650 °C the 2 that didn't grow below that, and the 7 that didn't decompose (1 with graphite)."], "members": [{"member": "W((CH3)3CN)2(N(CH3)2)2", "note": "Perhaps lower in rev-vdW-DF2, r²SCAN+rVV10, optB88-vdW and RPBE. The precursor's carbon has no sink in the model's main runs, so any that stays shuts the face, and limits the growth by assumption. A lack of deposition by the precursor alone, or a window's upper end, is therefore no sign that it's stable. In the other limit, if its carbon can also become graphite with no barrier, which may be too easy, the precursor alone first goes on depositing at 450 °C in rev-vdW-DF2. Only bare C atoms and chains become graphite, so any other fragments can jam the face, and delay that by over 100 K.", "rev-vdW-DF2": 323.0, "r²SCAN+rVV10": 323.0, "optB88-vdW": 323.0, "RPBE": 323.0}, {"member": "W(C6H6)2", "note": "None up to 923 K in RPBE. Perhaps lower in rev-vdW-DF2, r²SCAN+rVV10 and optB88-vdW. The precursor's carbon has no sink in the model's main runs, so any that stays shuts the face, and limits the growth by assumption. A lack of deposition by the precursor alone, or a window's upper end, is therefore no sign that it's stable. In the other limit, if its carbon can also become graphite with no barrier, which may be too easy, the precursor alone first goes on depositing at 200 °C in rev-vdW-DF2. Only bare C atoms and chains become graphite, so any other fragments can jam the face, and delay that by over 100 K.", "rev-vdW-DF2": 323.0, "r²SCAN+rVV10": 323.0, "optB88-vdW": 323.0}, {"member": "W(CH3)6", "note": "None up to 923 K in RPBE. Perhaps lower in rev-vdW-DF2, r²SCAN+rVV10 and optB88-vdW. The precursor's carbon has no sink in the model's main runs, so any that stays shuts the face, and limits the growth by assumption. A lack of deposition by the precursor alone, or a window's upper end, is therefore no sign that it's stable. In the other limit, if its carbon can also become graphite with no barrier, which may be too easy, the precursor alone first goes on depositing at 100 °C in rev-vdW-DF2. Only bare C atoms and chains become graphite, so any other fragments can jam the face, and delay that by over 100 K.", "rev-vdW-DF2": 323.0, "r²SCAN+rVV10": 323.0, "optB88-vdW": 323.0}, {"member": "W(CO)6", "note": "None up to 923 K in RPBE. Perhaps lower in r²SCAN+rVV10 and optB88-vdW. The precursor's carbon has no sink in the model's main runs, so any that stays shuts the face, and limits the growth by assumption. A lack of deposition by the precursor alone, or a window's upper end, is therefore no sign that it's stable. In the other limit, if its carbon can also become graphite with no barrier, which may be too easy, the precursor alone still stops up to 650 °C in rev-vdW-DF2. Other residues, or fragments that don't reach bare C, can still shut the face, so that is no sign of stability either. Near or below the simulated amounts of O*, DFT's layers rebuild the face or react, so their saturation is unsure, and a real face may go on reacting.", "rev-vdW-DF2": 548.0, "r²SCAN+rVV10": 323.0, "optB88-vdW": 323.0}, {"member": "WH2Cp2", "note": "Perhaps lower in rev-vdW-DF2, r²SCAN+rVV10, optB88-vdW and RPBE. As the precursor lands, a ligand already lets go of much of its hold on the metal, so its binding includes that, and its first barriers aren't those of the whole molecule. Whether a search finds such a form is partly chance, and can make similar precursors' binding differ by over 2 eV. The precursor's carbon has no sink in the model's main runs, so any that stays shuts the face, and limits the growth by assumption. A lack of deposition by the precursor alone, or a window's upper end, is therefore no sign that it's stable. In the other limit, if its carbon can also become graphite with no barrier, which may be too easy, the precursor alone first goes on depositing at 150 °C in rev-vdW-DF2. Only bare C atoms and chains become graphite, so any other fragments can jam the face, and delay that by over 100 K.", "rev-vdW-DF2": 323.0, "r²SCAN+rVV10": 323.0, "optB88-vdW": 323.0, "RPBE": 323.0}], "agreement": {"margin": 25.0, "all methods but RPBE": {"on_each_member's_sign": {"agree": 5, "disagree": 0}, "on_each_pair's_order": {"agree": 0, "disagree": 0, "too_close_to_tell": 10}}, "all methods": {"on_each_member's_sign": {"agree": 5, "disagree": 0}, "on_each_pair's_order": {"agree": 0, "disagree": 0, "too_close_to_tell": 10}}, "r²SCAN+rVV10 against rev-vdW-DF2": {"on_each_member's_sign": {"agree": 5, "disagree": 0}, "on_each_pair's_order": {"agree": 0, "disagree": 0, "too_close_to_tell": 10}, "mean_difference": -45.0, "mean_absolute_difference_as_percent_of_the_mean_size": 12.2, "mean_absolute_difference_in_changes_between_members_as_percent_of_their_mean_size": 100.0}, "optB88-vdW against rev-vdW-DF2": {"on_each_member's_sign": {"agree": 5, "disagree": 0}, "on_each_pair's_order": {"agree": 0, "disagree": 0, "too_close_to_tell": 10}, "mean_difference": -45.0, "mean_absolute_difference_as_percent_of_the_mean_size": 12.2, "mean_absolute_difference_in_changes_between_members_as_percent_of_their_mean_size": 100.0}, "RPBE against rev-vdW-DF2": {"on_each_member's_sign": {"agree": 2, "disagree": 0}, "on_each_pair's_order": {"agree": 0, "disagree": 0, "too_close_to_tell": 1}, "mean_difference": 0.0, "mean_absolute_difference_as_percent_of_the_mean_size": 0.0, "mean_absolute_difference_in_changes_between_members_as_percent_of_their_mean_size": null}}}, {"quantity": "the lowest temperature at which the precursor by itself goes on depositing if its carbon can also become graphite with no barrier, in K", "methods_and_checks": ["Our own mean-field simulations of thermal ALD on one face of the film, every 25 °C from 50 to 650 °C, with rate constants from plane-wave DFT: rev-vdW-DF2's structures and vibrations, and each functional's single points. Doses are 10 Pa of the precursor for 2 s and 100 Pa of each co-reactant for 10 s. optB88-vdW is close kin to rev-vdW-DF2, and RPBE has no dispersion, which can give a molecule a false barrier to landing. The model has only the film's own surface and buries free carbon only where a quantity says so, so it can miss the decomposition that ends a real window. It assumes that by-products never return, so that an uphill cycle can run, that a dose of Si or B limits itself, and that just one layer of a compound film can react in a cycle, and mixes freely. It also assumes that H and a co-reactant's own species don't crowd the precursor's, though in DFT's layers they do. Many windows rest on that, so a note gives rev-vdW-DF2's value with shared crowding where it differs. Each cycle has its own list of steps, whose choice can change a carbon-bearing precursor's growth hundreds of times, and decide whether there is any. A full layer can jam, since a step's products need their whole size in it, which can give a false lack of growth. Growth can be very sensitive to those sizes: making one residue 7% smaller cut one cycle's a hundredfold, and giving fragments that differ only in H their own sizes, in place of one, moved some onsets by over 200 K, in several functionals alike. Growth counts as the film's where it's near its composition, the precursor doesn't go on depositing with its residues, and no one foreign solid stays favoured, with over one atom a nm² of its foreign elements on the face, through all the doses (in unlimited growth, the precursor's) of the last cycle, or of most of the last ones where they swing. One usually is after some dose, so a real film may be impure. Growth doesn't count as self-limited where a longer dose of the precursor, or of a co-reactant with Al or Zn, was found to raise the deposit steeply, to several layers. All four functionals put every checked deposition from a halide, a carbonyl or RuO4 too far uphill, by about half of its enthalpy's mean size, so a lack of growth, or etching, may be false even where they agree. This model missed our pass mark against published processes (70% of each outcome right, and temperatures within 50 K, better than guessing their median and 75% in order). So did an earlier version, whose cases guided its changes. It ran at its own doses, on flat faces, and is fitted to no case, but wasn't built blind to any. Growth counted, self-limited or not, at any temperature that the paper tried, unless one foreign solid stayed favoured. The figures are rev-vdW-DF2's. Its new cases are too few for a pass. Of 6 processes that grew the metal, it grew it in 3, but all of those are just old cases with one more dose. In 6 that grew an oxide or a nitride, it grew no metal, but nothing else either. For 7 precursors, its temperatures of decomposition were a mean 219 K from the published ones (42% of the absolute temperature; +162 K with its sign), or 120 K (23%; +40 K) if their carbon can become graphite, against 85 K for guessing their median. Many of the published ones are only upper bounds, and one is disputed. On the old cases, which are no test of the changes, it grew the metal in 19 of the 24 that did (RPBE in 4, and rev-vdW-DF2 in 2 if every adsorbate crowds every other), and wrongly in 3 of the 11 that didn't. It was off by 78 K (16%; +58 K) in 18 lowest reported temperatures of growth, against 47 K for guessing, and by 267 K (50%; +255 K) in 8 of decomposition, or 126 K (24%; +37 K) with graphite, against 86 K. Temperatures outside 50 to 650 °C count as those ends, and without graphite 9 of the 15 precursors didn't decompose below 650 °C. Most of the processes that grew the metal burn the ligands of Ru, Rh or Ir, and none confirms the model's growth from a chloride, or of a silicide or an aluminide. The model also missed our pass mark on published processes for Co, Cu, Ni, Pt, W and four nitrides, with no silicide or aluminide among them. They were listed beforehand, but the model was then changed after runs on closely related cycles, and a few weren't calculated. In rev-vdW-DF2 it grew the metal in 13 of 15 that did (7 if every adsorbate crowds every other, and 4 in RPBE), though two of those were only a Cu precursor's own decomposition. The count stayed at 13 until more of nitrogen's steps were added, which made it 14, but that came after these results had been seen, so the gain is no test. It grew the metal in just 2 of 12 more that had been set aside as poorer tests. It grew a conducting nitride in 2 of 10 that did, and only from 450 °C. Of 28 that gave an oxide, another nitride or nothing, it wrongly grew the conductor in 11 (4 with that crowding), and nothing in 14. With O₂ or O₃ as the only co-reactant, all 12 processes of Co, Cu, Ni and W really gave oxides, but it gave the metal in 7. It was off by a mean 122 K (23% of the absolute temperature; +89 K with its sign) in 11 lowest reported temperatures of growth, most of all on the nitrides, against 79 K for guessing their median. In 11 temperatures of decomposition, many only bounds and none on Cu or Ni, it was off by 264 K (51%; +264 K), or 135 K (26%; +84 K) with graphite, against 66 K. Those figures count as 650 °C the 2 that didn't grow below that, and the 7 that didn't decompose (1 with graphite)."], "members": [{"member": "W((CH3)3CN)2(N(CH3)2)2", "note": "No temperature can be given in RPBE. The precursor's carbon has no sink in the model's main runs, so any that stays shuts the face, and limits the growth by assumption. A lack of deposition by the precursor alone, or a window's upper end, is therefore no sign that it's stable. In the other limit, if its carbon can also become graphite with no barrier, which may be too easy, the precursor alone first goes on depositing at 450 °C in rev-vdW-DF2. Only bare C atoms and chains become graphite, so any other fragments can jam the face, and delay that by over 100 K.", "rev-vdW-DF2": 723.0, "r²SCAN+rVV10": 798.0, "optB88-vdW": 723.0}, {"member": "W(C6H6)2", "note": "No temperature can be given in RPBE. The precursor's carbon has no sink in the model's main runs, so any that stays shuts the face, and limits the growth by assumption. A lack of deposition by the precursor alone, or a window's upper end, is therefore no sign that it's stable. In the other limit, if its carbon can also become graphite with no barrier, which may be too easy, the precursor alone first goes on depositing at 200 °C in rev-vdW-DF2. Only bare C atoms and chains become graphite, so any other fragments can jam the face, and delay that by over 100 K.", "rev-vdW-DF2": 473.0, "r²SCAN+rVV10": 498.0, "optB88-vdW": 423.0}, {"member": "W(CH3)6", "note": "No temperature can be given in RPBE. With shared crowding, 423 K. The precursor's carbon has no sink in the model's main runs, so any that stays shuts the face, and limits the growth by assumption. A lack of deposition by the precursor alone, or a window's upper end, is therefore no sign that it's stable. In the other limit, if its carbon can also become graphite with no barrier, which may be too easy, the precursor alone first goes on depositing at 100 °C in rev-vdW-DF2. Only bare C atoms and chains become graphite, so any other fragments can jam the face, and delay that by over 100 K.", "rev-vdW-DF2": 373.0, "r²SCAN+rVV10": 398.0, "optB88-vdW": 373.0}, {"member": "W(CO)6", "note": "No temperature can be given in rev-vdW-DF2, r²SCAN+rVV10, optB88-vdW and RPBE. The precursor's carbon has no sink in the model's main runs, so any that stays shuts the face, and limits the growth by assumption. A lack of deposition by the precursor alone, or a window's upper end, is therefore no sign that it's stable. In the other limit, if its carbon can also become graphite with no barrier, which may be too easy, the precursor alone still stops up to 650 °C in rev-vdW-DF2. Other residues, or fragments that don't reach bare C, can still shut the face, so that is no sign of stability either. Near or below the simulated amounts of O*, DFT's layers rebuild the face or react, so their saturation is unsure, and a real face may go on reacting."}, {"member": "WH2Cp2", "note": "With shared crowding, 448 K. As the precursor lands, a ligand already lets go of much of its hold on the metal, so its binding includes that, and its first barriers aren't those of the whole molecule. Whether a search finds such a form is partly chance, and can make similar precursors' binding differ by over 2 eV. The precursor's carbon has no sink in the model's main runs, so any that stays shuts the face, and limits the growth by assumption. A lack of deposition by the precursor alone, or a window's upper end, is therefore no sign that it's stable. In the other limit, if its carbon can also become graphite with no barrier, which may be too easy, the precursor alone first goes on depositing at 150 °C in rev-vdW-DF2. Only bare C atoms and chains become graphite, so any other fragments can jam the face, and delay that by over 100 K.", "rev-vdW-DF2": 423.0, "r²SCAN+rVV10": 448.0, "optB88-vdW": 423.0, "RPBE": 373.0}], "agreement": {"margin": 25.0, "all methods but RPBE": {"on_each_member's_sign": {"agree": 4, "disagree": 0}, "on_each_pair's_order": {"agree": 5, "disagree": 0, "too_close_to_tell": 1}}, "all methods": {"on_each_member's_sign": {"agree": 4, "disagree": 0}, "on_each_pair's_order": {"agree": 5, "disagree": 0, "too_close_to_tell": 1}}, "r²SCAN+rVV10 against rev-vdW-DF2": {"on_each_member's_sign": {"agree": 4, "disagree": 0}, "on_each_pair's_order": {"agree": 6, "disagree": 0}, "mean_difference": 37.5, "mean_absolute_difference_as_percent_of_the_mean_size": 7.5, "mean_absolute_difference_in_changes_between_members_as_percent_of_their_mean_size": 13.6}, "optB88-vdW against rev-vdW-DF2": {"on_each_member's_sign": {"agree": 4, "disagree": 0}, "on_each_pair's_order": {"agree": 5, "disagree": 0, "too_close_to_tell": 1}, "mean_difference": -12.5, "mean_absolute_difference_as_percent_of_the_mean_size": 2.5, "mean_absolute_difference_in_changes_between_members_as_percent_of_their_mean_size": 13.6}}}, {"quantity": "the width of the film's window of self-limited growth up to 400 °C, in K (25 for each temperature in it)", "methods_and_checks": ["Our own mean-field simulations of thermal ALD on one face of the film, every 25 °C from 50 to 650 °C, with rate constants from plane-wave DFT: rev-vdW-DF2's structures and vibrations, and each functional's single points. Doses are 10 Pa of the precursor for 2 s and 100 Pa of each co-reactant for 10 s. optB88-vdW is close kin to rev-vdW-DF2, and RPBE has no dispersion, which can give a molecule a false barrier to landing. The model has only the film's own surface and buries free carbon only where a quantity says so, so it can miss the decomposition that ends a real window. It assumes that by-products never return, so that an uphill cycle can run, that a dose of Si or B limits itself, and that just one layer of a compound film can react in a cycle, and mixes freely. It also assumes that H and a co-reactant's own species don't crowd the precursor's, though in DFT's layers they do. Many windows rest on that, so a note gives rev-vdW-DF2's value with shared crowding where it differs. Each cycle has its own list of steps, whose choice can change a carbon-bearing precursor's growth hundreds of times, and decide whether there is any. A full layer can jam, since a step's products need their whole size in it, which can give a false lack of growth. Growth can be very sensitive to those sizes: making one residue 7% smaller cut one cycle's a hundredfold, and giving fragments that differ only in H their own sizes, in place of one, moved some onsets by over 200 K, in several functionals alike. Growth counts as the film's where it's near its composition, the precursor doesn't go on depositing with its residues, and no one foreign solid stays favoured, with over one atom a nm² of its foreign elements on the face, through all the doses (in unlimited growth, the precursor's) of the last cycle, or of most of the last ones where they swing. One usually is after some dose, so a real film may be impure. Growth doesn't count as self-limited where a longer dose of the precursor, or of a co-reactant with Al or Zn, was found to raise the deposit steeply, to several layers. All four functionals put every checked deposition from a halide, a carbonyl or RuO4 too far uphill, by about half of its enthalpy's mean size, so a lack of growth, or etching, may be false even where they agree. This model missed our pass mark against published processes (70% of each outcome right, and temperatures within 50 K, better than guessing their median and 75% in order). So did an earlier version, whose cases guided its changes. It ran at its own doses, on flat faces, and is fitted to no case, but wasn't built blind to any. Growth counted, self-limited or not, at any temperature that the paper tried, unless one foreign solid stayed favoured. The figures are rev-vdW-DF2's. Its new cases are too few for a pass. Of 6 processes that grew the metal, it grew it in 3, but all of those are just old cases with one more dose. In 6 that grew an oxide or a nitride, it grew no metal, but nothing else either. For 7 precursors, its temperatures of decomposition were a mean 219 K from the published ones (42% of the absolute temperature; +162 K with its sign), or 120 K (23%; +40 K) if their carbon can become graphite, against 85 K for guessing their median. Many of the published ones are only upper bounds, and one is disputed. On the old cases, which are no test of the changes, it grew the metal in 19 of the 24 that did (RPBE in 4, and rev-vdW-DF2 in 2 if every adsorbate crowds every other), and wrongly in 3 of the 11 that didn't. It was off by 78 K (16%; +58 K) in 18 lowest reported temperatures of growth, against 47 K for guessing, and by 267 K (50%; +255 K) in 8 of decomposition, or 126 K (24%; +37 K) with graphite, against 86 K. Temperatures outside 50 to 650 °C count as those ends, and without graphite 9 of the 15 precursors didn't decompose below 650 °C. Most of the processes that grew the metal burn the ligands of Ru, Rh or Ir, and none confirms the model's growth from a chloride, or of a silicide or an aluminide. The model also missed our pass mark on published processes for Co, Cu, Ni, Pt, W and four nitrides, with no silicide or aluminide among them. They were listed beforehand, but the model was then changed after runs on closely related cycles, and a few weren't calculated. In rev-vdW-DF2 it grew the metal in 13 of 15 that did (7 if every adsorbate crowds every other, and 4 in RPBE), though two of those were only a Cu precursor's own decomposition. The count stayed at 13 until more of nitrogen's steps were added, which made it 14, but that came after these results had been seen, so the gain is no test. It grew the metal in just 2 of 12 more that had been set aside as poorer tests. It grew a conducting nitride in 2 of 10 that did, and only from 450 °C. Of 28 that gave an oxide, another nitride or nothing, it wrongly grew the conductor in 11 (4 with that crowding), and nothing in 14. With O₂ or O₃ as the only co-reactant, all 12 processes of Co, Cu, Ni and W really gave oxides, but it gave the metal in 7. It was off by a mean 122 K (23% of the absolute temperature; +89 K with its sign) in 11 lowest reported temperatures of growth, most of all on the nitrides, against 79 K for guessing their median. In 11 temperatures of decomposition, many only bounds and none on Cu or Ni, it was off by 264 K (51%; +264 K), or 135 K (26%; +84 K) with graphite, against 66 K. Those figures count as 650 °C the 2 that didn't grow below that, and the 7 that didn't decompose (1 with graphite)."], "members": [{"member": "W((CH3)3CN)2(N(CH3)2)2", "note": "The precursor's carbon has no sink in the model's main runs, so any that stays shuts the face, and limits the growth by assumption. A lack of deposition by the precursor alone, or a window's upper end, is therefore no sign that it's stable. In the other limit, if its carbon can also become graphite with no barrier, which may be too easy, the precursor alone first goes on depositing at 450 °C in rev-vdW-DF2. Only bare C atoms and chains become graphite, so any other fragments can jam the face, and delay that by over 100 K. Near or below the simulated amounts of O*, DFT's layers rebuild the face or react, so their saturation is unsure, and a real face may go on reacting.", "rev-vdW-DF2": 0.0, "r²SCAN+rVV10": 0.0, "optB88-vdW": 0.0, "RPBE": 0.0}, {"member": "W(C6H6)2", "note": "The precursor's carbon has no sink in the model's main runs, so any that stays shuts the face, and limits the growth by assumption. A lack of deposition by the precursor alone, or a window's upper end, is therefore no sign that it's stable. In the other limit, if its carbon can also become graphite with no barrier, which may be too easy, the precursor alone first goes on depositing at 200 °C in rev-vdW-DF2. Only bare C atoms and chains become graphite, so any other fragments can jam the face, and delay that by over 100 K. Near or below the simulated amounts of O*, DFT's layers rebuild the face or react, so their saturation is unsure, and a real face may go on reacting.", "rev-vdW-DF2": 0.0, "r²SCAN+rVV10": 0.0, "optB88-vdW": 0.0, "RPBE": 0.0}, {"member": "W(CH3)6", "note": "The precursor's carbon has no sink in the model's main runs, so any that stays shuts the face, and limits the growth by assumption. A lack of deposition by the precursor alone, or a window's upper end, is therefore no sign that it's stable. In the other limit, if its carbon can also become graphite with no barrier, which may be too easy, the precursor alone first goes on depositing at 100 °C in rev-vdW-DF2. Only bare C atoms and chains become graphite, so any other fragments can jam the face, and delay that by over 100 K. Near or below the simulated amounts of O*, DFT's layers rebuild the face or react, so their saturation is unsure, and a real face may go on reacting.", "rev-vdW-DF2": 0.0, "r²SCAN+rVV10": 0.0, "optB88-vdW": 0.0, "RPBE": 0.0}, {"member": "W(CO)6", "note": "The precursor's carbon has no sink in the model's main runs, so any that stays shuts the face, and limits the growth by assumption. A lack of deposition by the precursor alone, or a window's upper end, is therefore no sign that it's stable. In the other limit, if its carbon can also become graphite with no barrier, which may be too easy, the precursor alone still stops up to 650 °C in rev-vdW-DF2. Other residues, or fragments that don't reach bare C, can still shut the face, so that is no sign of stability either. Near or below the simulated amounts of O*, DFT's layers rebuild the face or react, so their saturation is unsure, and a real face may go on reacting.", "rev-vdW-DF2": 0.0, "r²SCAN+rVV10": 0.0, "optB88-vdW": 0.0, "RPBE": 0.0}, {"member": "WBr5", "note": "WBr4 (which is assumed to be as volatile as WCl4) leaves as fast as its vapour pressure in the model allows at 150 °C in rev-vdW-DF2; 200 °C in optB88-vdW. That rate is an upper bound, and the pressure can be several powers of ten off, so any etching, onset or end of growth there is unsure. Near or below the simulated amounts of O*, DFT's layers rebuild the face or react, so their saturation is unsure, and a real face may go on reacting.", "rev-vdW-DF2": 0.0, "r²SCAN+rVV10": 0.0, "optB88-vdW": 0.0, "RPBE": 0.0}, {"member": "WCl5", "note": "WCl4 leaves as fast as its vapour pressure in the model allows at 125 °C in rev-vdW-DF2; 75 °C in r²SCAN+rVV10; 150 °C in optB88-vdW. That rate is an upper bound, and the pressure can be several powers of ten off, so any etching, onset or end of growth there is unsure. Up to 400 °C the film is etched as WO2Cl2 in only some functionals (350 to 400 °C in RPBE), so that may be their error. Near or below the simulated amounts of O*, DFT's layers rebuild the face or react, so their saturation is unsure, and a real face may go on reacting.", "rev-vdW-DF2": 0.0, "r²SCAN+rVV10": 0.0, "optB88-vdW": 0.0, "RPBE": 0.0}, {"member": "WCl6", "note": "WCl5 leaves as fast as its vapour pressure in the model allows at 50 °C in optB88-vdW. That rate is an upper bound, and the pressure can be several powers of ten off, so any etching, onset or end of growth there is unsure. At 400 °C in RPBE the cycles don't settle, but swing, and their mean is given. Such swings need the model's uniform layer, and may not be real. Up to 400 °C the film is etched as WO2Cl2 in only some functionals (350 to 400 °C in RPBE), so that may be their error. Near or below the simulated amounts of O*, DFT's layers rebuild the face or react, so their saturation is unsure, and a real face may go on reacting.", "rev-vdW-DF2": 0.0, "r²SCAN+rVV10": 0.0, "optB88-vdW": 0.0, "RPBE": 0.0}, {"member": "WF6", "note": "Near or below the simulated amounts of O*, DFT's layers rebuild the face or react, so their saturation is unsure, and a real face may go on reacting.", "rev-vdW-DF2": 0.0, "r²SCAN+rVV10": 0.0, "optB88-vdW": 0.0, "RPBE": 0.0}, {"member": "WH2Cp2", "note": "As the precursor lands, a ligand already lets go of much of its hold on the metal, so its binding includes that, and its first barriers aren't those of the whole molecule. Whether a search finds such a form is partly chance, and can make similar precursors' binding differ by over 2 eV. The precursor's carbon has no sink in the model's main runs, so any that stays shuts the face, and limits the growth by assumption. A lack of deposition by the precursor alone, or a window's upper end, is therefore no sign that it's stable. In the other limit, if its carbon can also become graphite with no barrier, which may be too easy, the precursor alone first goes on depositing at 150 °C in rev-vdW-DF2. Only bare C atoms and chains become graphite, so any other fragments can jam the face, and delay that by over 100 K. At 350 to 400 °C in optB88-vdW the cycles don't settle, but swing, and their mean is given. Such swings need the model's uniform layer, and may not be real. Near or below the simulated amounts of O*, DFT's layers rebuild the face or react, so their saturation is unsure, and a real face may go on reacting.", "rev-vdW-DF2": 0.0, "r²SCAN+rVV10": 0.0, "optB88-vdW": 0.0, "RPBE": 0.0}, {"member": "WO2Cl2", "note": "In rev-vdW-DF2 WO2Cl2's dose is over 10,000 times its vapour pressure at 50 °C, so it would probably just condense there. The model doesn't let it, so any growth there may be false. Near or below the simulated amounts of O*, DFT's layers rebuild the face or react, so their saturation is unsure, and a real face may go on reacting.", "rev-vdW-DF2": 0.0, "r²SCAN+rVV10": 0.0, "optB88-vdW": 0.0, "RPBE": 0.0}, {"member": "WOCl4", "note": "WCl4 leaves as fast as its vapour pressure in the model allows at 75 °C in r²SCAN+rVV10. That rate is an upper bound, and the pressure can be several powers of ten off, so any etching, onset or end of growth there is unsure. Up to 400 °C the film is etched as WO2Cl2 in only some functionals (350 to 375 °C in RPBE), so that may be their error. Near or below the simulated amounts of O*, DFT's layers rebuild the face or react, so their saturation is unsure, and a real face may go on reacting.", "rev-vdW-DF2": 0.0, "r²SCAN+rVV10": 0.0, "optB88-vdW": 0.0, "RPBE": 0.0}, {"member": "WOF4", "note": "WO2F2 leaves as fast as its vapour pressure in the model allows at 200 to 250 °C in r²SCAN+rVV10; 175 to 200 °C in optB88-vdW. That rate is an upper bound, and the pressure can be several powers of ten off, so any etching, onset or end of growth there is unsure. Near or below the simulated amounts of O*, DFT's layers rebuild the face or react, so their saturation is unsure, and a real face may go on reacting.", "rev-vdW-DF2": 0.0, "r²SCAN+rVV10": 0.0, "optB88-vdW": 0.0, "RPBE": 0.0}], "agreement": {"margin": 25.0, "all methods but RPBE": {"on_each_member's_sign": {"agree": 0, "disagree": 0, "too_close_to_tell": 12}, "on_each_pair's_order": {"agree": 0, "disagree": 0, "too_close_to_tell": 66}}, "all methods": {"on_each_member's_sign": {"agree": 0, "disagree": 0, "too_close_to_tell": 12}, "on_each_pair's_order": {"agree": 0, "disagree": 0, "too_close_to_tell": 66}}, "r²SCAN+rVV10 against rev-vdW-DF2": {"on_each_member's_sign": {"agree": 0, "disagree": 0, "too_close_to_tell": 12}, "on_each_pair's_order": {"agree": 0, "disagree": 0, "too_close_to_tell": 66}, "mean_difference": 0.0, "mean_absolute_difference_as_percent_of_the_mean_size": null, "mean_absolute_difference_in_changes_between_members_as_percent_of_their_mean_size": null}, "optB88-vdW against rev-vdW-DF2": {"on_each_member's_sign": {"agree": 0, "disagree": 0, "too_close_to_tell": 12}, "on_each_pair's_order": {"agree": 0, "disagree": 0, "too_close_to_tell": 66}, "mean_difference": 0.0, "mean_absolute_difference_as_percent_of_the_mean_size": null, "mean_absolute_difference_in_changes_between_members_as_percent_of_their_mean_size": null}, "RPBE against rev-vdW-DF2": {"on_each_member's_sign": {"agree": 0, "disagree": 0, "too_close_to_tell": 12}, "on_each_pair's_order": {"agree": 0, "disagree": 0, "too_close_to_tell": 66}, "mean_difference": 0.0, "mean_absolute_difference_as_percent_of_the_mean_size": null, "mean_absolute_difference_in_changes_between_members_as_percent_of_their_mean_size": null}}}]}